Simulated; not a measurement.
{"formula": "Hf2SiP3", "space_group": "P-4m2", "property": "Bader charges", "method": {"name": "r²SCAN, with Bader's analysis of the density", "program": "our DFT code", "known_error": "In our tests on over 100 crystals, our DFT code's and VASP's mean charges of an element differed by 0.01 e in the median, and by about 0.3 e at most, in perchlorates, where our DFT code's match a calculation with all the electrons."}, "notes": ["Sites are numbered by element in the order of the structure's list, and are given only where an element's atoms differ by 0.05 e or more.", "A Bader charge is not an oxidation state: in a salt it's usually smaller, and in an alloy it also counts how the atoms share the space.", "Our own script averages the atoms' charges, and gives any maximum of the density on a bond between two like atoms of a non-metal or metalloid to those atoms.", "Electrons between the atoms, as in an electride, count as an atom's unless the density has a maximum there.", "The values leave out spin–orbit coupling."], "values": {"mean_charges_e": {"Hf": 1.77, "Si": 0.02, "P": -1.19}, "charges_of_unlike_sites_e": {"P1": -1.22, "P2": -1.17}, "mean_basin_volumes_Å3": {"Hf": 12.5, "Si": 14.8, "P": 19.5}}, "structure": {"cell": {"a": 3.504, "c": 8.009}, "sites": [["Hf", "2g", 0, 0.5, 0.2691], ["Si", "1a", 0, 0, 0], ["P", "1b", 0.5, 0.5, 0], ["P", "2g", 0, 0.5, 0.6117]], "relaxed_in": "r²SCAN", "starting_structure": "a guess, made by putting other elements into another crystal's structure, and relaxing or resizing it with learned potentials"}, "ground_state": {"method": "r²SCAN", "program": "our DFT code", "energy_above_hull_meV_per_atom": 85, "magnetic_order": "none"}, "run_times": {"this_property": ["Our DFT code, r²SCAN single point with Bader charges (6 atoms, 864 k-points): 19 s on 4 vCPUs (AMD EPYC)."]}}